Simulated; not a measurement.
{"material": "P4/mmm K₂PdCl₄(100) on Pnma TlAgTe(100)", "family": "junctions of semiconductors and insulators", "design": {"substrate": "TlAgTe", "film": "K2PdCl4", "fit": 1}, "method": "One abrupt interface between two stoichiometric slabs in vacuum, at 0 K, with the film strained to the substrate. Indices are on the axes of each space group's standard setting. Each crystal was relaxed beforehand in r²SCAN+rVV10 in VASP. The learned potential PET-MAD ranked its faces and endings, and with D3 chose the arrangement, and but for magnetic metals and some other magnets set the film's thinning and inner displacements and each slab's far face, which DFT holds as they are. r²SCAN+rVV10 in our DFT code (PAW, 480 eV, dipole correction) relaxed up to 6 Å on each side of the interface, and the same atoms of each slab alone, for up to three pairs of endings. The values are those of the pair with the highest work of separation less the cost of its two cuts, which is the potential's less what the bare slabs gain in DFT. Band edges are those of the unstrained bulk crystals in HSE06, plus any spin–orbit shift from r²SCAN in VASP, lined up by the atoms' potentials in each slab's middle, and followed to the interface along any field there.", "check_against_measurements": {"summary": "The valence offsets were compared with published measurements on 103 pairs, whatever face was measured, and the conduction offsets on 40, many of them derived from measured gaps. They were 0.91 and 0.93 eV off (root mean square). Half of the valence offsets were within 0.38 eV, but 19 missed by over 1 eV, and the worst by 3.9 eV. Sorted afterwards, those with a face that is said to be made neutral by a partly filled plane, or with a warning of a field, did no better than predicting no change, and those with a gap of over 6 eV were about 1.2 eV off. The work and the dipole are unchecked. About a fifth of the library was added after this comparison: most of its magnets, ordered alloys and semimetals, every crystal of over 24 atoms, and those with Pr, Nd or a noble gas.", "properties": {"valence offset": {"bar": "missed, with a mean error in a change of 0.92 eV, against a bar of 0.35 and 1.76 for predicting no change", "least_change_taken_as_resolved": "0.95 eV"}, "conduction offset": {"bar": "missed, with a mean error in a change of 0.70 eV, against a bar of 0.35 and 1.42 for predicting no change", "least_change_taken_as_resolved": "0.95 eV"}}}, "warnings": ["Spin–orbit coupling may close or invert TlAgTe's gap, which these edges don't allow for, so they may be out by a few tenths of an eV.", "Nothing tests how far the two crystals would react in time, or whether this interface could be grown. Other faces, endings or oxygen contents can give very different values."], "caution": "Some of these results are doubtful; see the notes after them.", "substrate": {"formula": "TlAgTe", "space_group": "Pnma", "lattice_lengths_A": [8.725, 4.876, 7.83], "face": "(100)", "cells_in_the_ending": 1, "outer_planes_before_relaxing": "Tl, AgTe at 1.6 Å, AgTe at 3.0 Å (the cut goes through a plane of Tl₂, and leaves it partly filled, with Tl)", "on_the_relaxed_bare_face": "each element's outermost atom lies at a depth of 0.0 Å for Tl, 1.3 Å for Te and 1.7 Å for Ag", "hse06_gap_eV": 0.88, "r2scan_rvv10_gap_without_spin_orbit_coupling_eV": 0.83, "spin_orbit_coupling_included": true, "bare_ionisation_energy_eV": 4.12, "bare_electron_affinity_eV": 3.24}, "film": {"formula": "K2PdCl4", "space_group": "P4/mmm", "lattice_lengths_A": [7.004, 7.004, 4.011], "face": "(100)", "cells_in_the_ending": 2, "outer_planes_before_relaxing": "K, Cl₄ at 1.9 Å", "on_the_relaxed_bare_face": "each element's outermost atom lies at a depth of 0.0 Å for K, 1.5 Å for Cl and 3.1 Å for Pd", "note": "The lattice lengths are the unstrained crystal's, and the bare levels the strained film's.", "hse06_gap_eV": 3.05, "r2scan_rvv10_gap_without_spin_orbit_coupling_eV": 1.65, "spin_orbit_coupling_included": true, "bare_ionisation_energy_eV": 5.51, "bare_electron_affinity_eV": 2.47}, "fit": "4 cells of K₂PdCl₄(100) on 3 of TlAgTe(100), with [001] along [001], in 114.5 Å² and 192 atoms; the film is strained by +4.4% and −2.4% in the plane and −0.1% along its normal", "values": {"valence_offset_eV": -2.34, "conduction_offset_eV": -0.17, "work_of_separation_J_per_m2": 0.36, "shortest_distance_across_A": 3.19, "interface_dipole_eV": -0.95, "alignment": "staggered (type II), with the lower conduction edge in K₂PdCl₄ and the higher valence edge in TlAgTe"}, "standard_errors": {}, "definitions": {"valence_offset_eV": "The film's valence edge less the substrate's.", "conduction_offset_eV": "The film's conduction edge less the substrate's.", "work_of_separation_J_per_m2": "The energy to part the interface into two relaxed slabs, with the film still strained.", "shortest_distance_across_A": "The shortest distance between an atom of the substrate and one of the film.", "interface_dipole_eV": "How far joining raises the film's levels against the substrate's, from where a common vacuum level puts them."}, "search": ["the learned potential PET-MAD, with D3's dispersion, relaxed 32 placings of 2 pairs of endings, and has a work of separation of 0.40 J/m² for this one", "TlAgTe ends, before relaxing and in one cell of its face, in Tl, AgTe at 1.6 Å, AgTe at 3.0 Å (the cut goes through a plane of Tl₂, and leaves it partly filled, with Tl)", "K₂PdCl₄(100) is made neutral by a partly filled outer plane, and ends, before relaxing and in 2 cells of its face, in K, Cl₄ at 1.9 Å"], "other_endings": ["in the same DFT with TlAgTe ending in Tl, AgTe at 1.4 Å, AgTe at 2.7 Å (the cut goes through a plane of Tl₂, and leaves it partly filled, with Tl), which ranks 0.03 J/m² behind: valence offset −2.29 eV, conduction offset −0.13 eV, dipole −1.23 eV and work of separation 0.35 J/m², with a bare ionisation energy of 4.45 eV for TlAgTe and Cl–Tl nearest across (its joined cell's furthest atom, of Ag, moved 0.54 Å)"], "bonding": "shortest distance across 3.19 Å (Cl–Tl, the film's atom first); contacts within 1.17 times their covalent radii and 0.7 Å of both atoms' shortest: K–Ag 2.6 per nm² at 3.22–3.79 Å, K–Te 1.7 per nm² at 3.41–3.80 Å", "structure": {"cell_A": [[0.0, 7.83, 0.0], [-14.628, 0.0, 0.0], [0.0, 0.0, 60.48]], "symbols": "Tl Ag Te Te Ag Tl Tl Ag Te Te Ag Tl Tl Ag Te Te Ag Tl Tl Ag Te Te Ag Tl Tl Ag Te Te Ag Tl Tl Ag Te Te Ag Tl Tl Ag Te Te Ag Tl Tl Ag Te Te Ag Tl Tl Ag Te Te Ag Tl Tl Ag Te Te Ag Tl Tl Ag Te Te Ag Tl Tl Ag Te Te Ag Tl Tl Ag Te Te Ag Tl Tl Ag Te Te Ag Tl Tl Ag Te Te Ag Tl Tl Ag Te Te Ag Tl Tl Ag Te Te Ag Tl Tl Ag Te Te Ag Tl K Cl Cl Cl Cl K Pd K Pd Cl Cl Cl Cl K K Cl Cl Cl Cl K Pd K Pd Cl Cl Cl Cl K K Cl Cl Cl Cl K Pd K Pd Cl Cl Cl Cl K K Cl Cl Cl Cl K Pd K Pd Cl Cl Cl Cl K K Cl Cl Cl Cl K Pd K Pd Cl Cl Cl Cl K K Cl Cl Cl Cl K Pd K Pd Cl Cl Cl Cl K", "substrate_atoms": 108, "positions_from_the_learned_potential_A": [[-8.53, 1.16, 6.68], [-8.53, 4.35, 8.36], [-6.09, 3.03, 7.96], [-8.54, 6.97, 9.24], [-6.1, 0.62, 9.39], [-8.53, 2.48, 10.87], [-6.1, 5.26, 10.91], [-8.53, 7.19, 12.28], [-6.09, 0.82, 12.47], [-8.53, 4.73, 13.6], [-6.09, 3.28, 13.79], [-8.53, 1.37, 15.11], [-6.09, 6.46, 15.32], [-8.53, 4.55, 16.64], [-6.09, 3.1, 16.83], [-8.53, 7.01, 17.96], [-6.09, 0.64, 18.15], [-8.53, 2.55, 19.47], [-6.09, 5.28, 19.69], [-8.53, 7.19, 21.0], [-6.09, 0.82, 21.19], [-8.53, 4.73, 22.33], [-6.09, 3.28, 22.52], [-8.53, 1.37, 23.83], [-6.09, 6.46, 24.05], [-8.53, 4.55, 25.37], [-6.09, 3.1, 25.55], [-8.53, 7.01, 26.69], [-6.09, 0.64, 26.88], [-8.53, 2.47, 28.25], [-6.09, 5.44, 28.24], [-8.56, 7.16, 29.92], [-6.1, 0.7, 29.99], [-8.5, 4.65, 31.12], [-6.11, 3.42, 30.4], [-6.08, 6.35, 32.93], [-3.65, 1.16, 6.68], [-3.65, 4.35, 8.36], [-1.21, 3.03, 7.96], [-3.66, 6.97, 9.24], [-1.22, 0.62, 9.39], [-3.65, 2.48, 10.87], [-1.22, 5.26, 10.91], [-3.66, 7.19, 12.28], [-1.22, 0.82, 12.47], [-3.66, 4.73, 13.6], [-1.22, 3.28, 13.79], [-3.66, 1.37, 15.11], [-1.22, 6.46, 15.32], [-3.66, 4.55, 16.64], [-1.22, 3.1, 16.83], [-3.66, 7.01, 17.96], [-1.22, 0.64, 18.15], [-3.66, 2.55, 19.47], [-1.22, 5.28, 19.69], [-3.66, 7.19, 21.0], [-1.22, 0.82, 21.19], [-3.66, 4.73, 22.33], [-1.22, 3.28, 22.52], [-3.66, 1.37, 23.83], [-1.22, 6.46, 24.05], [-3.66, 4.55, 25.37], [-1.22, 3.1, 25.55], [-3.66, 7.01, 26.69], [-1.22, 0.64, 26.88], [-3.65, 2.47, 28.25], [-1.24, 5.36, 28.32], [-3.64, 7.15, 29.91], [-1.22, 0.77, 29.97], [-3.7, 4.64, 31.1], [-1.24, 3.41, 30.75], [-1.28, 6.37, 32.67], [-13.4, 1.16, 6.68], [-13.4, 4.35, 8.36], [-10.97, 3.03, 7.96], [-13.41, 6.97, 9.24], [-10.97, 0.62, 9.39], [-13.4, 2.48, 10.87], [-10.97, 5.26, 10.91], [-13.41, 7.19, 12.28], [-10.97, 0.82, 12.47], [-13.41, 4.73, 13.6], [-10.97, 3.28, 13.79], [-13.41, 1.37, 15.11], [-10.97, 6.46, 15.32], [-13.41, 4.55, 16.64], [-10.97, 3.1, 16.83], [-13.41, 7.01, 17.96], [-10.97, 0.64, 18.15], [-13.41, 2.55, 19.47], [-10.97, 5.28, 19.69], [-13.41, 7.19, 21.0], [-10.97, 0.82, 21.19], [-13.41, 4.73, 22.33], [-10.97, 3.28, 22.52], [-13.41, 1.37, 23.83], [-10.97, 6.46, 24.05], [-13.41, 4.55, 25.37], [-10.97, 3.1, 25.55], [-13.41, 7.01, 26.69], [-10.97, 0.64, 26.88], [-13.41, 2.5, 28.23], [-10.94, 5.37, 28.32], [-13.41, 7.22, 29.79], [-10.98, 0.78, 29.96], [-13.41, 4.74, 31.03], [-10.95, 3.42, 30.74], [-10.93, 6.38, 32.66], [-13.36, 6.33, 53.8], [-4.36, 4.37, 52.29], [-0.4, 4.35, 52.3], [-4.37, 0.49, 52.3], [-0.41, 0.48, 52.29], [-2.39, 6.33, 50.62], [-13.36, 4.35, 50.68], [-2.39, 2.42, 50.67], [-13.36, 0.49, 50.68], [-0.38, 4.36, 49.06], [-4.39, 4.37, 49.05], [-0.39, 0.46, 49.05], [-4.39, 0.48, 49.05], [-13.36, 6.34, 47.18], [-13.36, 2.42, 47.18], [-4.38, 4.41, 45.29], [-0.4, 4.34, 45.29], [-4.38, 0.5, 45.29], [-0.4, 0.43, 45.29], [-2.39, 6.33, 43.68], [-13.36, 4.38, 43.68], [-2.39, 2.42, 43.68], [-13.36, 0.46, 43.68], [-0.4, 4.35, 42.06], [-4.38, 4.41, 42.06], [-0.4, 0.44, 42.06], [-4.38, 0.49, 42.06], [-13.36, 6.34, 40.18], [-13.36, 2.42, 40.18], [-4.38, 4.37, 38.3], [-0.37, 4.37, 38.24], [-4.41, 0.45, 38.22], [-0.4, 0.46, 38.31], [-2.39, 6.31, 36.79], [-13.36, 4.36, 36.59], [-2.39, 2.41, 36.7], [-13.36, 0.42, 36.7], [-0.43, 4.32, 34.98], [-4.37, 4.45, 35.04], [-0.41, 0.4, 35.08], [-4.34, 0.4, 34.95], [-13.36, 2.25, 33.36], [-6.05, 6.33, 53.8], [-11.68, 4.37, 52.29], [-7.72, 4.35, 52.3], [-11.69, 0.49, 52.3], [-7.72, 0.48, 52.29], [-9.7, 6.33, 50.62], [-6.04, 4.35, 50.68], [-9.7, 2.42, 50.67], [-6.05, 0.49, 50.68], [-7.7, 4.36, 49.06], [-11.7, 4.37, 49.05], [-7.7, 0.46, 49.05], [-11.7, 0.48, 49.05], [-6.05, 6.34, 47.18], [-6.05, 2.42, 47.18], [-11.69, 4.41, 45.29], [-7.72, 4.34, 45.29], [-11.69, 0.5, 45.29], [-7.72, 0.43, 45.29], [-9.7, 6.33, 43.68], [-6.05, 4.38, 43.68], [-9.7, 2.42, 43.68], [-6.05, 0.46, 43.68], [-7.71, 4.35, 42.06], [-11.69, 4.41, 42.06], [-7.71, 0.44, 42.06], [-11.69, 0.49, 42.06], [-6.05, 6.34, 40.18], [-6.05, 2.42, 40.18], [-11.71, 4.37, 38.24], [-7.7, 4.37, 38.3], [-11.69, 0.46, 38.32], [-7.68, 0.46, 38.22], [-9.7, 6.31, 36.78], [-6.04, 4.42, 36.67], [-9.7, 2.42, 36.71], [-6.05, 0.41, 36.57], [-7.71, 4.44, 35.04], [-11.66, 4.32, 34.98], [-7.75, 0.42, 34.96], [-11.66, 0.42, 35.08], [-6.03, 2.43, 33.45]], "relaxed_positions_A": [[-8.53, 1.16, 6.68], [-8.53, 4.35, 8.36], [-6.09, 3.03, 7.96], [-8.54, 6.97, 9.24], [-6.1, 0.62, 9.39], [-8.53, 2.48, 10.87], [-6.1, 5.26, 10.91], [-8.53, 7.19, 12.28], [-6.09, 0.82, 12.47], [-8.53, 4.73, 13.6], [-6.09, 3.28, 13.79], [-8.53, 1.37, 15.11], [-6.09, 6.46, 15.32], [-8.53, 4.55, 16.64], [-6.09, 3.1, 16.83], [-8.53, 7.01, 17.96], [-6.09, 0.64, 18.15], [-8.53, 2.55, 19.47], [-6.09, 5.28, 19.69], [-8.53, 7.19, 21.0], [-6.09, 0.82, 21.19], [-8.53, 4.73, 22.33], [-6.09, 3.28, 22.52], [-8.53, 1.37, 23.83], [-6.09, 6.46, 24.05], [-8.53, 4.55, 25.37], [-6.09, 3.1, 25.55], [-8.53, 7.01, 26.69], [-6.09, 0.64, 26.88], [-8.54, 2.46, 28.25], [-6.09, 5.44, 28.22], [-8.55, 7.15, 29.93], [-6.09, 0.7, 30.03], [-8.49, 4.64, 31.13], [-6.1, 3.43, 30.35], [-6.08, 6.35, 32.86], [-3.65, 1.16, 6.68], [-3.65, 4.35, 8.36], [-1.21, 3.03, 7.96], [-3.66, 6.97, 9.24], [-1.22, 0.62, 9.39], [-3.65, 2.48, 10.87], [-1.22, 5.26, 10.91], [-3.66, 7.19, 12.28], [-1.22, 0.82, 12.47], [-3.66, 4.73, 13.6], [-1.22, 3.28, 13.79], [-3.66, 1.37, 15.11], [-1.22, 6.46, 15.32], [-3.66, 4.55, 16.64], [-1.22, 3.1, 16.83], [-3.66, 7.01, 17.96], [-1.22, 0.64, 18.15], [-3.66, 2.55, 19.47], [-1.22, 5.28, 19.69], [-3.66, 7.19, 21.0], [-1.22, 0.82, 21.19], [-3.66, 4.73, 22.33], [-1.22, 3.28, 22.52], [-3.66, 1.37, 23.83], [-1.22, 6.46, 24.05], [-3.66, 4.55, 25.37], [-1.22, 3.1, 25.55], [-3.66, 7.01, 26.69], [-1.22, 0.64, 26.88], [-3.65, 2.46, 28.25], [-1.24, 5.36, 28.3], [-3.64, 7.15, 29.93], [-1.22, 0.77, 30.02], [-3.7, 4.63, 31.11], [-1.24, 3.43, 30.73], [-1.29, 6.37, 32.61], [-13.4, 1.16, 6.68], [-13.4, 4.35, 8.36], [-10.97, 3.03, 7.96], [-13.41, 6.97, 9.24], [-10.97, 0.62, 9.39], [-13.4, 2.48, 10.87], [-10.97, 5.26, 10.91], [-13.41, 7.19, 12.28], [-10.97, 0.82, 12.47], [-13.41, 4.73, 13.6], [-10.97, 3.28, 13.79], [-13.41, 1.37, 15.11], [-10.97, 6.46, 15.32], [-13.41, 4.55, 16.64], [-10.97, 3.1, 16.83], [-13.41, 7.01, 17.96], [-10.97, 0.64, 18.15], [-13.41, 2.55, 19.47], [-10.97, 5.28, 19.69], [-13.41, 7.19, 21.0], [-10.97, 0.82, 21.19], [-13.41, 4.73, 22.33], [-10.97, 3.28, 22.52], [-13.41, 1.37, 23.83], [-10.97, 6.46, 24.05], [-13.41, 4.55, 25.37], [-10.97, 3.1, 25.55], [-13.41, 7.01, 26.69], [-10.97, 0.64, 26.88], [-13.41, 2.5, 28.23], [-10.94, 5.36, 28.3], [-13.41, 7.25, 29.78], [-10.97, 0.78, 30.02], [-13.41, 4.75, 31.02], [-10.95, 3.44, 30.72], [-10.92, 6.37, 32.6], [-13.36, 6.32, 53.77], [-4.36, 4.36, 52.26], [-0.4, 4.34, 52.26], [-4.37, 0.48, 52.26], [-0.41, 0.46, 52.26], [-2.39, 6.32, 50.59], [-13.35, 4.34, 50.65], [-2.38, 2.41, 50.63], [-13.36, 0.47, 50.65], [-0.38, 4.35, 49.02], [-4.39, 4.36, 49.01], [-0.39, 0.45, 49.02], [-4.39, 0.46, 49.02], [-13.36, 6.32, 47.14], [-13.36, 2.41, 47.14], [-4.37, 4.4, 45.26], [-0.4, 4.33, 45.26], [-4.37, 0.48, 45.26], [-0.4, 0.42, 45.26], [-2.39, 6.32, 43.64], [-13.36, 4.36, 43.64], [-2.39, 2.41, 43.64], [-13.36, 0.45, 43.64], [-0.4, 4.34, 42.03], [-4.37, 4.39, 42.03], [-0.4, 0.42, 42.03], [-4.37, 0.48, 42.03], [-13.36, 6.32, 40.14], [-13.36, 2.41, 40.14], [-4.37, 4.36, 38.3], [-0.38, 4.36, 38.24], [-4.4, 0.44, 38.23], [-0.4, 0.46, 38.31], [-2.38, 6.3, 36.73], [-13.36, 4.34, 36.6], [-2.39, 2.4, 36.66], [-13.35, 0.43, 36.7], [-0.41, 4.29, 34.99], [-4.38, 4.44, 35.04], [-0.4, 0.38, 35.08], [-4.34, 0.4, 34.97], [-13.36, 2.22, 33.31], [-6.04, 6.32, 53.77], [-11.67, 4.36, 52.26], [-7.72, 4.34, 52.26], [-11.68, 0.48, 52.26], [-7.72, 0.46, 52.26], [-9.7, 6.32, 50.59], [-6.04, 4.34, 50.65], [-9.7, 2.41, 50.63], [-6.04, 0.47, 50.65], [-7.7, 4.35, 49.02], [-11.7, 4.36, 49.01], [-7.7, 0.45, 49.02], [-11.7, 0.46, 49.02], [-6.04, 6.32, 47.14], [-6.04, 2.41, 47.14], [-11.69, 4.4, 45.26], [-7.71, 4.33, 45.26], [-11.69, 0.48, 45.26], [-7.71, 0.42, 45.26], [-9.7, 6.32, 43.64], [-6.04, 4.36, 43.64], [-9.7, 2.41, 43.64], [-6.04, 0.45, 43.64], [-7.71, 4.34, 42.03], [-11.69, 4.39, 42.03], [-7.71, 0.42, 42.03], [-11.69, 0.48, 42.03], [-6.04, 6.32, 40.14], [-6.04, 2.41, 40.14], [-11.71, 4.36, 38.24], [-7.71, 4.36, 38.29], [-11.68, 0.46, 38.32], [-7.69, 0.45, 38.23], [-9.7, 6.31, 36.73], [-6.04, 4.41, 36.67], [-9.69, 2.41, 36.67], [-6.04, 0.41, 36.59], [-7.7, 4.44, 35.04], [-11.68, 4.29, 34.99], [-7.74, 0.42, 34.98], [-11.68, 0.4, 35.09], [-6.03, 2.42, 33.41]], "largest_force_eV_per_A": 0.038}, "notes_on_the_results": {"warnings": ["TlAgTe's bare levels, and so the dipole, are those of its partly filled plane, and may be far from a real surface's. So may the line-up, where the crystals hardly bond.", "K₂PdCl₄'s bare levels, and so the dipole, are those of its partly filled plane, and may be far from a real surface's. So may the line-up, where the crystals hardly bond."]}, "run_times": ["structure search with the learned potential PET-MAD and D3 (192 atoms): 320 s on 16 vCPUs (AMD EPYC).", "r²SCAN+rVV10 potentials and edges of a bulk crystal in our DFT code, 2 runs (7 to 12 atoms): 6 to 13 s each on 16 vCPUs (AMD EPYC, Intel Xeon).", "HSE06 band edges of a bulk crystal in our DFT code, 2 runs (7 to 12 atoms): 6 to 20 s each on 16 vCPUs (AMD EPYC).", "r²SCAN+rVV10 relaxation of a slab in our DFT code, 5 runs (84 to 192 atoms): 53 to 967 s each on 16 vCPUs (AMD EPYC, Intel Xeon).", "r²SCAN+rVV10 single point of a slab in our DFT code, 2 runs (192 atoms): 313 to 377 s each on 60 vCPUs (AMD EPYC, Intel Xeon).", "r²SCAN+rVV10 single point of a slab in our DFT code, 3 runs (84 to 108 atoms): 57 to 279 s each on 16 vCPUs (Intel Xeon)."]}